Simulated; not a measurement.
{"material": "P6₃/mmc Zr(10-10) on P6₃mc GaN(10-10)", "family": "metals on semiconductors and insulators", "design": {"substrate": "GaN", "film": "Zr", "fit": 1}, "method": "One abrupt interface between two stoichiometric slabs in vacuum, at 0 K, with the film strained to the substrate. Indices are on the axes of each space group's standard setting. Each crystal was relaxed beforehand in r²SCAN+rVV10 in VASP. The learned potential PET-MAD ranked its faces and endings, and with D3 chose the arrangement, and but for magnetic metals and some other magnets set the film's thinning and inner displacements and each slab's far face, which DFT holds as they are. r²SCAN+rVV10 in our DFT code (PAW, 480 eV, dipole correction) relaxed up to 6 Å on each side of the interface, and the same atoms of each slab alone, for up to three pairs of endings. The values are those of the pair with the highest work of separation less the cost of its two cuts, which is the potential's less what the bare slabs gain in DFT. Band edges are those of the unstrained bulk crystals in HSE06, plus any spin–orbit shift from r²SCAN in VASP, lined up by the atoms' potentials in each slab's middle, and followed to the interface along any field there.", "check_against_measurements": {"summary": "The barriers were compared with published measurements on 249 pairs, whatever face was measured and with a pair's two barriers related by its measured gap, and were 0.45 eV off for electrons and 0.53 for holes (root mean square), with the largest misses on wide gaps. Their differences between two substrates under one metal beat predicting none, though for electrons only narrowly without the gaps of over 5 eV, but those between two metals on one substrate didn't: they were 0.44 eV off against 0.38, though 70% of those measured at 0.2 eV or more had the right sign. The works were compared with those of 62 pairs, mostly from liquid drops on ceramics or glass and then raised by 28% (the median by which the solid metals' calculated surface energies exceed their liquids' measured surface tensions), and were 0.76 J/m² too high on average, most of all on nitrides, SiC and diamond, and their differences were worse than predicting none (1.04 against 0.54 J/m²). The dipole is unchecked. Where two metals' barriers were calculated to differ by 0.65 eV or more, the measured difference was typically a third of that, so a ranking of metals is the calculation's, and may not hold in real contacts. The 25 electron barriers that were calculated at 0.6 eV or less, with 1.5 eV or more for holes, were 0.5 eV too low on average. About a fifth of the library was added after this comparison: most of its magnets, ordered alloys and semimetals, every crystal of over 24 atoms, and those with Pr, Nd or a noble gas. Eleven electron barriers with those metals, seven of them Cr's, were then 0.77 eV off, or 0.43 without Cr on BN, which was 2.2 eV too low. Three more were stopped unfinished.", "properties": {"electron barrier": {"bar": "missed, with an error in a change of substrate of 0.63 eV, against a bar of 0.40 and 1.31 for predicting no change", "least_change_taken_as_resolved": "0.65 eV"}, "hole barrier": {"bar": "missed, with an error in a change of substrate of 0.80 eV, against a bar of 0.40 and 1.71 for predicting no change", "least_change_taken_as_resolved": "0.8 eV"}}, "failed": {"a barrier's change between two metals on one substrate": "an error of 0.44 eV, against a bar of 0.40 and 0.38 for predicting no change", "work of separation": "an error in a change of 1.04 J/m², against a bar of 0.45 and 0.54 for predicting no change"}}, "known_limit": "Against measurements of liquid metals on crystals with a gap, this method's works of separation did worse than predicting no change. They are those of ideal, clean faces, and can be many times the measured ones, above all on diamond, SiC and nitrides.", "warnings": ["Nothing tests how far the two crystals would react in time, or whether this interface could be grown. Other faces, endings or oxygen contents can give very different values."], "substrate": {"formula": "GaN", "space_group": "P6_3mc", "lattice_lengths_A": [3.182, 3.182, 5.183], "face": "(10-10)", "cells_in_the_ending": 1, "outer_planes_before_relaxing": "GaN, GaN at 0.9 Å, GaN at 2.8 Å", "on_the_relaxed_bare_face": "each element's outermost atom lies at a depth of 0.0 Å for N and 0.2 Å for Ga", "hse06_gap_eV": 3.2, "r2scan_rvv10_gap_without_spin_orbit_coupling_eV": 2.32, "spin_orbit_coupling_included": true, "bare_ionisation_energy_eV": 6.54, "bare_electron_affinity_eV": 3.34}, "film": {"formula": "Zr", "space_group": "P6_3/mmc", "lattice_lengths_A": [3.236, 3.236, 5.14], "face": "(10-10)", "cells_in_the_ending": 1, "outer_planes_before_relaxing": "Zr, Zr at 0.9 Å, Zr at 2.8 Å", "note": "The lattice lengths are the unstrained crystal's, and the bare levels the strained film's.", "bare_work_function_eV": 3.79}, "fit": "1 cell of Zr(10-10) on 1 of GaN(10-10), with [1-210] along [1-210], in 16.5 Å² and 38 atoms; the film is strained by +0.8% and −1.7% in the plane and +0.6% along its normal", "values": {"electron_barrier_eV": 1.16, "hole_barrier_eV": 2.04, "work_of_separation_J_per_m2": 3.97, "shortest_distance_across_A": 2.03, "interface_dipole_eV": -0.71}, "standard_errors": {}, "definitions": {"electron_barrier_eV": "The substrate's conduction edge less the Fermi level.", "hole_barrier_eV": "The Fermi level less the substrate's valence edge.", "work_of_separation_J_per_m2": "The energy to part the interface into two relaxed slabs, with the film still strained.", "shortest_distance_across_A": "The shortest distance between an atom of the substrate and one of the film.", "interface_dipole_eV": "How far joining raises the film's levels against the substrate's, from where a common vacuum level puts them."}, "search": ["the learned potential PET-MAD, with D3's dispersion, relaxed 32 placings, and has a work of separation of 3.90 J/m² for this one", "GaN ends, before relaxing and in one cell of its face, in GaN, GaN at 0.9 Å, GaN at 2.8 Å", "Zr ends, before relaxing and in one cell of its face, in Zr, Zr at 0.9 Å, Zr at 2.8 Å"], "other_endings": [], "bonding": "shortest distance across 2.03 Å (Zr–N, the film's atom first); contacts within 1.17 times their covalent radii and 0.7 Å of both atoms' shortest: Zr–N 6.1 per nm² at 2.03 Å, Zr–Ga 12.1 per nm² at 3.20 Å", "structure": {"cell_A": [[3.182, 0.0, 0.0], [0.0, 5.183, 0.0], [0.0, 0.0, 44.8]], "symbols": "Ga N Ga N Ga N Ga N Ga N Ga N Ga N Ga N Ga N Ga N Ga N Ga N Ga N Ga N Zr Zr Zr Zr Zr Zr Zr Zr Zr Zr", "substrate_atoms": 28, "positions_from_the_learned_potential_A": [[3.18, 5.01, 6.95], [0.0, 3.22, 6.68], [1.59, 2.61, 7.49], [1.59, 0.66, 7.56], [1.59, 5.16, 9.46], [1.59, 3.22, 9.41], [0.0, 2.61, 10.32], [3.18, 0.65, 10.33], [3.18, 5.18, 12.17], [3.18, 3.23, 12.17], [1.59, 2.59, 13.08], [1.59, 0.64, 13.08], [1.59, 5.18, 14.92], [1.59, 3.23, 14.92], [0.0, 2.59, 15.84], [0.0, 0.64, 15.84], [3.18, 5.18, 17.68], [3.18, 3.23, 17.68], [1.59, 2.59, 18.6], [1.59, 0.64, 18.6], [1.59, 5.18, 20.41], [1.59, 3.23, 20.45], [0.0, 2.59, 21.36], [0.0, 0.64, 21.32], [0.0, 0.01, 23.13], [0.0, 3.25, 23.21], [1.59, 2.7, 24.21], [1.59, 0.68, 24.0], [0.03, 2.96, 38.12], [1.62, 0.37, 37.17], [1.62, 2.96, 35.41], [0.03, 0.37, 34.45], [0.04, 2.96, 32.63], [1.63, 0.37, 31.65], [1.6, 2.96, 29.8], [0.02, 0.36, 28.85], [0.0, 2.97, 27.02], [1.59, 0.39, 26.03]], "relaxed_positions_A": [[3.18, 5.01, 6.95], [0.0, 3.22, 6.68], [1.59, 2.61, 7.49], [1.59, 0.66, 7.56], [1.59, 5.16, 9.46], [1.59, 3.22, 9.41], [0.0, 2.61, 10.32], [3.18, 0.65, 10.33], [3.18, 5.18, 12.17], [3.18, 3.23, 12.17], [1.59, 2.59, 13.08], [1.59, 0.64, 13.08], [1.59, 5.18, 14.92], [1.59, 3.23, 14.92], [0.0, 2.59, 15.84], [0.0, 0.64, 15.84], [3.18, 5.18, 17.68], [3.18, 3.23, 17.68], [1.59, 2.59, 18.6], [1.59, 0.64, 18.6], [1.59, 5.18, 20.42], [1.59, 3.23, 20.44], [0.0, 2.59, 21.37], [0.0, 0.64, 21.32], [0.0, 0.0, 23.13], [0.0, 3.25, 23.21], [1.59, 2.71, 24.25], [1.59, 0.68, 24.0], [-0.0, 2.96, 38.08], [1.59, 0.36, 37.14], [1.59, 2.96, 35.38], [0.0, 0.37, 34.41], [0.01, 2.96, 32.59], [1.6, 0.36, 31.61], [1.6, 2.95, 29.79], [0.01, 0.36, 28.81], [0.01, 2.97, 27.02], [1.6, 0.39, 26.02]], "largest_force_eV_per_A": 0.047}, "run_times": ["structure search with the learned potential PET-MAD and D3 (38 atoms): 115 s on 16 vCPUs (AMD EPYC).", "r²SCAN+rVV10 potentials and edges of a bulk crystal in our DFT code (4 atoms): 6 s on 16 vCPUs (Intel Xeon).", "HSE06 band edges of a bulk crystal in our DFT code (4 atoms): 9 s on 16 vCPUs (Intel Xeon).", "r²SCAN+rVV10 relaxation of a slab in our DFT code, 3 runs (10 to 38 atoms): 28 to 94 s each on 16 vCPUs (AMD EPYC).", "r²SCAN+rVV10 single point of a slab in our DFT code, 3 runs (10 to 38 atoms): 10 to 46 s each on 16 vCPUs (AMD EPYC, Intel Xeon)."]}